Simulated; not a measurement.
{"series": "Diffusion of the Ni interstitial along interfaces of NiSi (MnP type)", "what_changes": "the liner or cap", "about": "These values are gathered from the members' own records, and the series may have further members that aren't given here. A pair of members is compared in the methods that have both. The methods disagree on it if two put it in opposite orders, each by more than any stated margin, and it's otherwise too close to tell if one is within that margin. Signs are counted likewise. A percentage is null where the mean size is within the margin. Agreement between methods doesn't show that they're right.", "quantities": [{"quantity": "migration barrier in the easiest direction, in eV", "methods_and_checks": [{"for": ["coincidence interface of Pnma NiSi(010) with Ta-terminated WC-type TaN(0001)"], "about": "r²SCAN forms and saddles in the DFT code, from a learned potential's search, with the other methods as single points on those structures, scaled to their own lattices. They're at 0 K, with one defect in a small periodic cell. Each migration barrier counts from the lowest state in its own cell, so an interface that binds the mover can have a higher one than the crystal and still carry more. A migration barrier leaves out the cost of forming the defect. Antisites weren't sought beside a guest, while one of the host's own defects stands for any small group that was found with that atom less or more. Guests weren't tried inside the liner or cap. This sort missed its lab check, of activation energies along wires' interfaces. Differences between liners or caps were off by 0.39 eV, or 128% of their measured size. Real liners and caps are often amorphous, and ours are crystals."}, {"for": ["coincidence interface of Pnma NiSi(010) with two sheets of graphene"], "about": "r²SCAN+rVV10 forms and saddles in the DFT code, from a learned potential's search, with the other methods as single points on those structures, scaled to their own lattices. They're at 0 K, with one defect in a small periodic cell. Each migration barrier counts from the lowest state in its own cell, so an interface that binds the mover can have a higher one than the crystal and still carry more. A migration barrier leaves out the cost of forming the defect. Antisites weren't sought beside a guest, while one of the host's own defects stands for any small group that was found with that atom less or more. Guests weren't tried inside the liner or cap. This sort missed its lab check, of activation energies along wires' interfaces. Differences between liners or caps were off by 0.39 eV, or 128% of their measured size. Real liners and caps are often amorphous, and ours are crystals."}], "members": [{"member": "coincidence interface of Pnma NiSi(010) with Ta-terminated WC-type TaN(0001)", "note": "At the interface its lowest form is Ni on Si and what that has displaced, which in r²SCAN is 0.46 eV under the lowest listed one with no antisite. For the Ni interstitial, at the interface: its lowest form has an atom on another element's site, and might come apart. For the Ni interstitial, at the interface: its route along [100] passes a form with an atom on another element's site, and such routes weren't sought systematically. The clean interface already has Si near a site of the crystal's Ni (1.1 Å from the plane). Sites here are named by their atoms in the clean cell. So a guest or vacancy in such an atom's place is really on the other sublattice, and its binding includes that antisite's removal, while the other element in its place restores the crystal's order.", "r²SCAN": 1.8, "PBEsol": 1.71, "RPBE": 1.57}, {"member": "coincidence interface of Pnma NiSi(010) with two sheets of graphene", "note": "For the Ni interstitial, at the interface: its route along [100] passes a form with an atom on another element's site, and such routes weren't sought systematically. For the Ni interstitial, at the interface: in RPBE+D4, the program warns that its dispersion energy at its lowest form may not compare with other structures'. For the Ni interstitial, at the interface: in RPBE+D4, the program warns that its dispersion energy at its highest point along [100] may not compare with other structures'.", "r²SCAN+rVV10": 1.03, "rev-vdW-DF2": 0.88, "RPBE+D4": 0.76}]}, {"quantity": "segregation energy of the lowest state, in eV (negative where it's bound)", "methods_and_checks": [{"for": ["coincidence interface of Pnma NiSi(010) with Ta-terminated WC-type TaN(0001)"], "about": "r²SCAN forms and saddles in the DFT code, from a learned potential's search, with the other methods as single points on those structures, scaled to their own lattices. They're at 0 K, with one defect in a small periodic cell. Each migration barrier counts from the lowest state in its own cell, so an interface that binds the mover can have a higher one than the crystal and still carry more. A migration barrier leaves out the cost of forming the defect. Antisites weren't sought beside a guest, while one of the host's own defects stands for any small group that was found with that atom less or more. Guests weren't tried inside the liner or cap. This sort missed its lab check, of activation energies along wires' interfaces. Differences between liners or caps were off by 0.39 eV, or 128% of their measured size. Real liners and caps are often amorphous, and ours are crystals."}, {"for": ["coincidence interface of Pnma NiSi(010) with two sheets of graphene"], "about": "r²SCAN+rVV10 forms and saddles in the DFT code, from a learned potential's search, with the other methods as single points on those structures, scaled to their own lattices. They're at 0 K, with one defect in a small periodic cell. Each migration barrier counts from the lowest state in its own cell, so an interface that binds the mover can have a higher one than the crystal and still carry more. A migration barrier leaves out the cost of forming the defect. Antisites weren't sought beside a guest, while one of the host's own defects stands for any small group that was found with that atom less or more. Guests weren't tried inside the liner or cap. This sort missed its lab check, of activation energies along wires' interfaces. Differences between liners or caps were off by 0.39 eV, or 128% of their measured size. Real liners and caps are often amorphous, and ours are crystals."}], "members": [{"member": "coincidence interface of Pnma NiSi(010) with Ta-terminated WC-type TaN(0001)", "note": "At the interface its lowest form is Ni on Si and what that has displaced, which in r²SCAN is 0.46 eV under the lowest listed one with no antisite. For the Ni interstitial, at the interface: its lowest form has an atom on another element's site, and might come apart. For the Ni interstitial, at the interface: its route along [100] passes a form with an atom on another element's site, and such routes weren't sought systematically. For the Ni interstitial, in the perfect crystal: its route in any direction passes a form with an atom on another element's site, and such routes weren't sought systematically. The clean interface already has Si near a site of the crystal's Ni (1.1 Å from the plane). Sites here are named by their atoms in the clean cell. So a guest or vacancy in such an atom's place is really on the other sublattice, and its binding includes that antisite's removal, while the other element in its place restores the crystal's order.", "r²SCAN": -1.27, "PBEsol": -1.15, "RPBE": -1.22}, {"member": "coincidence interface of Pnma NiSi(010) with two sheets of graphene", "note": "For the Ni interstitial, at the interface: its route along [100] passes a form with an atom on another element's site, and such routes weren't sought systematically. For the Ni interstitial, at the interface: in RPBE+D4, the program warns that its dispersion energy at its lowest form may not compare with other structures'. For the Ni interstitial, at the interface: in RPBE+D4, the program warns that its dispersion energy at its highest point along [100] may not compare with other structures'. For the Ni interstitial, in the perfect crystal: its route in any direction passes a form with an atom on another element's site, and such routes weren't sought systematically.", "r²SCAN+rVV10": -1.29, "rev-vdW-DF2": -1.15, "RPBE+D4": -1.44}]}, {"quantity": "migration barrier in the easiest direction less the perfect crystal's, in eV", "methods_and_checks": [{"for": ["coincidence interface of Pnma NiSi(010) with Ta-terminated WC-type TaN(0001)"], "about": "r²SCAN forms and saddles in the DFT code, from a learned potential's search, with the other methods as single points on those structures, scaled to their own lattices. They're at 0 K, with one defect in a small periodic cell. Each migration barrier counts from the lowest state in its own cell, so an interface that binds the mover can have a higher one than the crystal and still carry more. A migration barrier leaves out the cost of forming the defect. Antisites weren't sought beside a guest, while one of the host's own defects stands for any small group that was found with that atom less or more. Guests weren't tried inside the liner or cap. This sort missed its lab check, of activation energies along wires' interfaces. Differences between liners or caps were off by 0.39 eV, or 128% of their measured size. Real liners and caps are often amorphous, and ours are crystals."}, {"for": ["coincidence interface of Pnma NiSi(010) with two sheets of graphene"], "about": "r²SCAN+rVV10 forms and saddles in the DFT code, from a learned potential's search, with the other methods as single points on those structures, scaled to their own lattices. They're at 0 K, with one defect in a small periodic cell. Each migration barrier counts from the lowest state in its own cell, so an interface that binds the mover can have a higher one than the crystal and still carry more. A migration barrier leaves out the cost of forming the defect. Antisites weren't sought beside a guest, while one of the host's own defects stands for any small group that was found with that atom less or more. Guests weren't tried inside the liner or cap. This sort missed its lab check, of activation energies along wires' interfaces. Differences between liners or caps were off by 0.39 eV, or 128% of their measured size. Real liners and caps are often amorphous, and ours are crystals."}], "members": [{"member": "coincidence interface of Pnma NiSi(010) with Ta-terminated WC-type TaN(0001)", "note": "At the interface its lowest form is Ni on Si and what that has displaced, which in r²SCAN is 0.46 eV under the lowest listed one with no antisite. For the Ni interstitial, at the interface: its lowest form has an atom on another element's site, and might come apart. For the Ni interstitial, at the interface: its route along [100] passes a form with an atom on another element's site, and such routes weren't sought systematically. For the Ni interstitial, in the perfect crystal: its route in any direction passes a form with an atom on another element's site, and such routes weren't sought systematically. The clean interface already has Si near a site of the crystal's Ni (1.1 Å from the plane). Sites here are named by their atoms in the clean cell. So a guest or vacancy in such an atom's place is really on the other sublattice, and its binding includes that antisite's removal, while the other element in its place restores the crystal's order.", "r²SCAN": -0.26, "PBEsol": -0.31, "RPBE": -0.3}, {"member": "coincidence interface of Pnma NiSi(010) with two sheets of graphene", "note": "For the Ni interstitial, at the interface: its route along [100] passes a form with an atom on another element's site, and such routes weren't sought systematically. For the Ni interstitial, at the interface: in RPBE+D4, the program warns that its dispersion energy at its lowest form may not compare with other structures'. For the Ni interstitial, at the interface: in RPBE+D4, the program warns that its dispersion energy at its highest point along [100] may not compare with other structures'. For the Ni interstitial, in the perfect crystal: its route in any direction passes a form with an atom on another element's site, and such routes weren't sought systematically.", "r²SCAN+rVV10": -1.04, "rev-vdW-DF2": -1.11, "RPBE+D4": -1.18}]}, {"quantity": "activation energy of that mover's dilute flux in the easiest direction less the perfect crystal's, in eV (with the segregation energy counted)", "methods_and_checks": [{"for": ["coincidence interface of Pnma NiSi(010) with Ta-terminated WC-type TaN(0001)"], "about": "r²SCAN forms and saddles in the DFT code, from a learned potential's search, with the other methods as single points on those structures, scaled to their own lattices. They're at 0 K, with one defect in a small periodic cell. Each migration barrier counts from the lowest state in its own cell, so an interface that binds the mover can have a higher one than the crystal and still carry more. A migration barrier leaves out the cost of forming the defect. Antisites weren't sought beside a guest, while one of the host's own defects stands for any small group that was found with that atom less or more. Guests weren't tried inside the liner or cap. This sort missed its lab check, of activation energies along wires' interfaces. Differences between liners or caps were off by 0.39 eV, or 128% of their measured size. Real liners and caps are often amorphous, and ours are crystals."}, {"for": ["coincidence interface of Pnma NiSi(010) with two sheets of graphene"], "about": "r²SCAN+rVV10 forms and saddles in the DFT code, from a learned potential's search, with the other methods as single points on those structures, scaled to their own lattices. They're at 0 K, with one defect in a small periodic cell. Each migration barrier counts from the lowest state in its own cell, so an interface that binds the mover can have a higher one than the crystal and still carry more. A migration barrier leaves out the cost of forming the defect. Antisites weren't sought beside a guest, while one of the host's own defects stands for any small group that was found with that atom less or more. Guests weren't tried inside the liner or cap. This sort missed its lab check, of activation energies along wires' interfaces. Differences between liners or caps were off by 0.39 eV, or 128% of their measured size. Real liners and caps are often amorphous, and ours are crystals."}], "members": [{"member": "coincidence interface of Pnma NiSi(010) with Ta-terminated WC-type TaN(0001)", "note": "At the interface its lowest form is Ni on Si and what that has displaced, which in r²SCAN is 0.46 eV under the lowest listed one with no antisite. For the Ni interstitial, at the interface: its lowest form has an atom on another element's site, and might come apart. For the Ni interstitial, at the interface: its route along [100] passes a form with an atom on another element's site, and such routes weren't sought systematically. For the Ni interstitial, in the perfect crystal: its route in any direction passes a form with an atom on another element's site, and such routes weren't sought systematically. The clean interface already has Si near a site of the crystal's Ni (1.1 Å from the plane). Sites here are named by their atoms in the clean cell. So a guest or vacancy in such an atom's place is really on the other sublattice, and its binding includes that antisite's removal, while the other element in its place restores the crystal's order.", "r²SCAN": -1.53, "PBEsol": -1.47, "RPBE": -1.52}, {"member": "coincidence interface of Pnma NiSi(010) with two sheets of graphene", "note": "For the Ni interstitial, at the interface: its route along [100] passes a form with an atom on another element's site, and such routes weren't sought systematically. For the Ni interstitial, at the interface: in RPBE+D4, the program warns that its dispersion energy at its lowest form may not compare with other structures'. For the Ni interstitial, at the interface: in RPBE+D4, the program warns that its dispersion energy at its highest point along [100] may not compare with other structures'. For the Ni interstitial, in the perfect crystal: its route in any direction passes a form with an atom on another element's site, and such routes weren't sought systematically.", "r²SCAN+rVV10": -2.33, "rev-vdW-DF2": -2.27, "RPBE+D4": -2.62}]}]}